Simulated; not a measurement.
{"material": "Fm-3m NiO(100) on Fm-3m CaSe(100)", "family": "junctions of semiconductors and insulators", "design": {"substrate": "CaSe", "film": "NiO", "fit": 1}, "method": "One abrupt interface between two stoichiometric slabs in vacuum, at 0 K, with the film strained to the substrate. Indices are on the axes of each space group's standard setting. Each crystal was relaxed beforehand in r²SCAN+rVV10 in VASP. The learned potential PET-MAD ranked its faces and endings, and with D3 chose the arrangement, and but for magnetic metals and some other magnets set the film's thinning and inner displacements and each slab's far face, which DFT holds as they are. r²SCAN+rVV10 in our DFT code (PAW, 480 eV, dipole correction) relaxed up to 6 Å on each side of the interface, and the same atoms of each slab alone, for up to three pairs of endings. The values are those of the pair with the highest work of separation less the cost of its two cuts, which is the potential's less what the bare slabs gain in DFT. Band edges are those of the unstrained bulk crystals in HSE06, plus any spin–orbit shift from r²SCAN in VASP, lined up by the atoms' potentials in each slab's middle, and followed to the interface along any field there.", "check_against_measurements": {"summary": "The valence offsets were compared with published measurements on 103 pairs, whatever face was measured, and the conduction offsets on 40, many of them derived from measured gaps. They were 0.91 and 0.93 eV off (root mean square). Half of the valence offsets were within 0.38 eV, but 19 missed by over 1 eV, and the worst by 3.9 eV. Sorted afterwards, those with a face that is said to be made neutral by a partly filled plane, or with a warning of a field, did no better than predicting no change, and those with a gap of over 6 eV were about 1.2 eV off. The work and the dipole are unchecked. About a fifth of the library was added after this comparison: most of its magnets, ordered alloys and semimetals, every crystal of over 24 atoms, and those with Pr, Nd or a noble gas.", "properties": {"valence offset": {"bar": "missed, with a mean error in a change of 0.92 eV, against a bar of 0.35 and 1.76 for predicting no change", "least_change_taken_as_resolved": "0.95 eV"}, "conduction offset": {"bar": "missed, with a mean error in a change of 0.70 eV, against a bar of 0.35 and 1.42 for predicting no change", "least_change_taken_as_resolved": "0.95 eV"}}}, "known_limit": "Our DFT code often warns that a k-mesh, which is shifted off Γ, lacks the crystal's symmetry. For 107 bulk crystals with that warning, the HSE06 gaps were within 0.1 eV of VASP's. Its effect on the slabs is untested.", "warnings": ["HSE06 can miss a magnet's gap by over 1 eV. It makes those of iron(III)'s and chromium(III)'s oxides too wide, and those of manganese(II)'s compounds too narrow.", "Nothing tests how far the two crystals would react in time, or whether this interface could be grown. Other faces, endings or oxygen contents can give very different values."], "substrate": {"formula": "CaSe", "space_group": "Fm-3m", "lattice_lengths_A": [5.92, 5.92, 5.92], "face": "(100)", "cells_in_the_ending": 1, "outer_planes_before_relaxing": "CaSe, CaSe at 3.0 Å", "on_the_relaxed_bare_face": "each element's outermost atom lies at a depth of 0.0 Å for Se and 0.1 Å for Ca", "hse06_gap_eV": 2.85, "r2scan_rvv10_gap_without_spin_orbit_coupling_eV": 2.46, "spin_orbit_coupling_included": true, "bare_ionisation_energy_eV": 5.04, "bare_electron_affinity_eV": 2.19}, "film": {"formula": "NiO", "space_group": "Fm-3m", "lattice_lengths_A": [4.149, 4.149, 4.149], "face": "(100)", "cells_in_the_ending": 1, "outer_planes_before_relaxing": "Ni₂O₂, Ni₂O₂ at 2.1 Å", "on_the_relaxed_bare_face": "each element's outermost atom lies at a depth of 0.0 Å for O and 0.0 Å for Ni", "space_group_note": "The group is that without the spins. The cell was relaxed in a magnetic order of lower symmetry.", "note": "The lattice lengths are the unstrained crystal's, and the bare levels the strained film's.", "hse06_gap_eV": 4.63, "r2scan_rvv10_gap_without_spin_orbit_coupling_eV": 2.4, "spin_orbit_coupling_included": false, "bare_ionisation_energy_eV": 6.08, "bare_electron_affinity_eV": 1.45}, "fit": "2 cells of NiO(100) on 2 of CaSe(100), with [011] along [001], in 35.1 Å² and 100 atoms; the film is strained by +1.0% and +0.8% in the plane and −0.2% along its normal", "values": {"valence_offset_eV": -1.33, "conduction_offset_eV": 0.45, "work_of_separation_J_per_m2": 0.69, "shortest_distance_across_A": 2.72, "interface_dipole_eV": -0.3, "alignment": "straddling (type I), with the lower conduction edge in CaSe and the higher valence edge in CaSe"}, "standard_errors": {}, "definitions": {"valence_offset_eV": "The film's valence edge less the substrate's.", "conduction_offset_eV": "The film's conduction edge less the substrate's.", "work_of_separation_J_per_m2": "The energy to part the interface into two relaxed slabs, with the film still strained.", "shortest_distance_across_A": "The shortest distance between an atom of the substrate and one of the film.", "interface_dipole_eV": "How far joining raises the film's levels against the substrate's, from where a common vacuum level puts them."}, "search": ["the learned potential PET-MAD, with D3's dispersion, relaxed 32 placings, and has a work of separation of 0.52 J/m² for this one", "CaSe ends, before relaxing and in one cell of its face, in CaSe, CaSe at 3.0 Å", "NiO ends, before relaxing and in one cell of its face, in Ni₂O₂, Ni₂O₂ at 2.1 Å", "the potential has no spin, and was given Mg in place of Ni"], "other_endings": [], "bonding": "shortest distance across 2.72 Å (O–Ca, the film's atom first); contacts within 1.17 times their covalent radii and 0.7 Å of both atoms' shortest: O–Ca 5.7 per nm² at 2.72 Å", "magnetism": ["bulk NiO is antiferromagnetic, with 1.6 µB on Ni, which came lowest from 3 collinear starts in VASP's r²SCAN before it was relaxed, by 170 meV for each magnetic atom; longer and non-collinear orders weren't tried, and the real crystal's may differ", "in our DFT code's spheres, which differ from VASP's, its magnetic atoms nearest the interface have 1.6 µB on Ni, against 1.6 µB on Ni at the bare face; inside the slab they have 1.6 µB on Ni", "NiO's cells are counted as magnetic ones, and its slab's moments needn't cancel", "with spins started as in the bulk, the joined cell has 0.0 µB, and its parts 0.0"], "moments_of_the_structures_atoms_bohr_magnetons": [-0.0, -0.0, -0.0, -0.0, -0.0, 0.0, -0.0, 0.0, -0.0, 0.0, -0.0, 0.0, -0.0, 0.0, -0.0, 0.0, 0.0, 0.0, 0.0, -0.0, 0.0, -0.0, 0.0, -0.0, 0.0, -0.0, 0.0, -0.0, 1.57, 0.06, -1.57, -0.06, 1.58, -0.03, -1.58, 0.03, 1.57, 0.0, -1.57, -0.0, 1.57, -0.0, -1.57, 0.0, 1.57, -0.0, -1.57, -0.0, 1.57, 0.0, -1.57, -0.0, 1.56, 0.01, -1.56, 0.01, 1.58, 0.03, -1.54, -0.03, 1.56, -0.07, -1.56, 0.04, 1.57, 0.06, -1.57, -0.06, 1.58, -0.03, -1.58, 0.03, 1.57, 0.0, -1.57, -0.0, 1.57, -0.0, -1.57, 0.0, 1.57, 0.0, -1.57, 0.0, 1.57, 0.0, -1.57, -0.0, 1.56, -0.01, -1.56, -0.01, 1.54, 0.03, -1.58, -0.03, 1.56, -0.04, -1.56, 0.07], "structure": {"cell_A": [[4.186, 4.186, 0.0], [-4.186, 4.186, 0.0], [0.0, 0.0, 51.2]], "symbols": "Ca Se Ca Se Ca Se Ca Se Ca Se Ca Se Ca Se Ca Se Ca Se Ca Se Ca Se Ca Se Ca Se Ca Se Ni O Ni O Ni O Ni O Ni O Ni O Ni O Ni O Ni O Ni O Ni O Ni O Ni O Ni O Ni O Ni O Ni O Ni O Ni O Ni O Ni O Ni O Ni O Ni O Ni O Ni O Ni O Ni O Ni O Ni O Ni O Ni O Ni O Ni O Ni O Ni O", "substrate_atoms": 28, "positions_from_the_learned_potential_A": [[0.0, 8.37, 6.99], [-2.09, 6.28, 6.88], [-2.09, 6.28, 9.85], [4.18, 4.19, 9.89], [0.0, 0.0, 12.82], [2.09, 2.09, 12.82], [2.09, 2.09, 15.78], [0.0, 0.0, 15.78], [0.0, 0.0, 18.75], [2.09, 2.09, 18.75], [-2.08, 6.27, 21.68], [-4.18, 4.18, 21.72], [-4.15, 4.16, 24.62], [-2.08, 6.27, 24.66], [0.0, 4.19, 6.99], [2.09, 6.28, 6.88], [-2.09, 2.09, 9.85], [-0.0, 4.19, 9.89], [0.0, 4.19, 12.82], [2.09, 6.28, 12.82], [-2.09, 2.09, 15.78], [0.0, 4.19, 15.78], [0.0, 4.19, 18.75], [2.09, 6.28, 18.75], [-2.08, 2.09, 21.68], [0.01, 4.18, 21.72], [0.04, 4.16, 24.61], [-2.08, 2.08, 24.66], [2.21, 4.12, 44.3], [-1.98, 6.21, 44.32], [0.12, 6.21, 44.3], [0.12, 4.11, 44.32], [-1.98, 6.21, 42.22], [0.12, 6.21, 42.2], [0.12, 4.12, 42.22], [2.21, 4.12, 42.2], [0.12, 6.21, 40.12], [0.12, 4.12, 40.11], [2.21, 4.12, 40.12], [-1.98, 6.21, 40.11], [0.12, 4.12, 38.02], [2.21, 4.12, 38.02], [-1.98, 6.21, 38.02], [0.12, 6.21, 38.02], [2.21, 4.11, 35.95], [-1.97, 6.21, 35.95], [0.12, 6.21, 35.95], [0.12, 4.11, 35.95], [-1.97, 6.2, 33.89], [0.13, 6.2, 33.89], [0.13, 4.11, 33.89], [2.22, 4.11, 33.89], [0.12, 6.2, 31.79], [0.12, 4.11, 31.79], [2.22, 4.11, 31.79], [-1.97, 6.2, 31.81], [0.12, 4.11, 29.7], [2.21, 4.11, 29.7], [-1.97, 6.2, 29.71], [0.12, 6.2, 29.7], [2.21, 4.11, 27.57], [-1.97, 6.2, 27.72], [0.13, 6.21, 27.57], [0.12, 4.11, 27.37], [0.12, 2.02, 44.3], [-4.07, 4.12, 44.32], [-1.98, 4.12, 44.3], [-1.98, 2.02, 44.32], [-4.07, 4.12, 42.22], [-1.98, 4.12, 42.2], [-1.98, 2.02, 42.22], [0.12, 2.02, 42.2], [-1.98, 4.12, 40.12], [-1.98, 2.02, 40.11], [0.12, 2.02, 40.12], [-4.07, 4.12, 40.11], [-1.98, 2.03, 38.02], [0.12, 2.03, 38.02], [-4.07, 4.12, 38.02], [-1.98, 4.12, 38.02], [0.12, 2.02, 35.95], [-4.06, 4.11, 35.95], [-1.97, 4.11, 35.95], [-1.97, 2.02, 35.95], [-4.06, 4.11, 33.89], [-1.97, 4.11, 33.89], [-1.97, 2.02, 33.89], [0.13, 2.02, 33.89], [-1.97, 4.11, 31.79], [-1.97, 2.02, 31.81], [0.12, 2.02, 31.79], [-4.06, 4.11, 31.79], [-1.97, 2.02, 29.71], [0.12, 2.02, 29.7], [-4.07, 4.11, 29.7], [-1.97, 4.11, 29.7], [0.13, 2.02, 27.57], [-4.07, 4.11, 27.37], [-1.98, 4.11, 27.57], [-1.97, 2.01, 27.72]], "relaxed_positions_A": [[0.0, 8.37, 6.99], [-2.09, 6.28, 6.88], [-2.09, 6.28, 9.85], [4.18, 4.19, 9.89], [0.0, 0.0, 12.82], [2.09, 2.09, 12.82], [2.09, 2.09, 15.78], [0.0, 0.0, 15.78], [0.0, 0.0, 18.75], [2.09, 2.09, 18.75], [-2.09, 6.28, 21.72], [-4.18, 4.18, 21.74], [-4.16, 4.17, 24.73], [-2.08, 6.27, 24.71], [0.0, 4.19, 6.99], [2.09, 6.28, 6.88], [-2.09, 2.09, 9.85], [-0.0, 4.19, 9.89], [0.0, 4.19, 12.82], [2.09, 6.28, 12.82], [-2.09, 2.09, 15.78], [0.0, 4.19, 15.78], [0.0, 4.19, 18.75], [2.09, 6.28, 18.75], [-2.09, 2.09, 21.72], [0.01, 4.18, 21.74], [0.03, 4.17, 24.73], [-2.08, 2.09, 24.71], [2.2, 4.12, 44.2], [-1.99, 6.22, 44.22], [0.11, 6.22, 44.2], [0.11, 4.12, 44.22], [-1.99, 6.22, 42.12], [0.11, 6.22, 42.1], [0.11, 4.12, 42.12], [2.2, 4.12, 42.1], [0.11, 6.22, 40.02], [0.11, 4.12, 40.01], [2.2, 4.12, 40.02], [-1.99, 6.22, 40.01], [0.11, 4.13, 37.92], [2.2, 4.13, 37.92], [-1.99, 6.22, 37.92], [0.11, 6.22, 37.92], [2.2, 4.12, 35.85], [-1.98, 6.22, 35.85], [0.11, 6.22, 35.85], [0.11, 4.12, 35.85], [-1.98, 6.21, 33.78], [0.11, 6.21, 33.78], [0.11, 4.12, 33.78], [2.21, 4.12, 33.78], [0.12, 6.21, 31.72], [0.12, 4.11, 31.71], [2.21, 4.11, 31.72], [-1.97, 6.21, 31.74], [0.12, 4.11, 29.62], [2.21, 4.11, 29.65], [-1.97, 6.2, 29.68], [0.12, 6.21, 29.65], [2.22, 4.1, 27.59], [-1.96, 6.19, 27.72], [0.14, 6.2, 27.59], [0.12, 4.11, 27.45], [0.11, 2.03, 44.2], [-4.08, 4.12, 44.22], [-1.99, 4.12, 44.2], [-1.99, 2.03, 44.22], [-4.08, 4.12, 42.12], [-1.99, 4.12, 42.1], [-1.99, 2.03, 42.12], [0.11, 2.03, 42.1], [-1.99, 4.13, 40.02], [-1.99, 2.03, 40.01], [0.11, 2.03, 40.02], [-4.08, 4.13, 40.01], [-1.99, 2.03, 37.92], [0.11, 2.03, 37.92], [-4.08, 4.13, 37.92], [-1.99, 4.13, 37.92], [0.11, 2.03, 35.85], [-4.08, 4.12, 35.85], [-1.98, 4.12, 35.85], [-1.98, 2.03, 35.85], [-4.07, 4.12, 33.78], [-1.98, 4.12, 33.78], [-1.98, 2.03, 33.78], [0.11, 2.03, 33.78], [-1.97, 4.11, 31.72], [-1.97, 2.02, 31.74], [0.12, 2.02, 31.72], [-4.07, 4.11, 31.71], [-1.97, 2.01, 29.68], [0.12, 2.02, 29.65], [-4.06, 4.11, 29.62], [-1.97, 4.11, 29.65], [0.14, 2.01, 27.59], [-4.07, 4.11, 27.45], [-1.97, 4.1, 27.59], [-1.96, 2.01, 27.72]], "largest_force_eV_per_A": 0.041}, "run_times": ["structure search with the learned potential PET-MAD and D3 (100 atoms): 197 s on 16 vCPUs (AMD EPYC).", "r²SCAN+rVV10 potentials and edges of a bulk crystal in our DFT code, 2 runs (2 to 4 atoms): 7 to 9 s each on 16 vCPUs (AMD EPYC).", "HSE06 band edges of a bulk crystal in our DFT code, 2 runs (2 to 4 atoms): 5 to 9 s each on 16 vCPUs (AMD EPYC).", "r²SCAN+rVV10 relaxation of a slab in our DFT code, 3 runs (28 to 100 atoms): 36 to 1,574 s each on 16 vCPUs (AMD EPYC, Intel Xeon).", "r²SCAN+rVV10 single point of a slab in our DFT code, 3 runs (28 to 100 atoms): 17 to 368 s each on 16 vCPUs (AMD EPYC, Intel Xeon)."]}